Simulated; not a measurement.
{"formula": "Hf2V2Ru", "space_group": "I4/mmm", "property": "plasma frequency and Fermi velocity", "method": {"name": "r²SCAN", "program": "The DFT code and BoltzTraP2 26.3.1", "known_error": "In our tests on 28 metals, its plasma frequencies missed the measured ones by 13% in the median and were mostly too high, most of all in the magnets Fe and FeSn, at 1.7 and 2.6 times the measured."}, "notes": ["BoltzTraP2 interpolated the bands from 523 irreducible k-points. The sums over the Fermi surface are at 300 K, without spin–orbit coupling, averaged over magnetic domains. The plasma frequency is Drude's, unscreened. All electrons are taken to have one mean free path λ, which isn't calculated. Correlations that make electrons heavier are left out.", "These are the figures of the magnetic order that is given, and can change much with that order.", "The remaining notes are on the crystal's structure and ground state.", "r²SCAN can give a metal moments that are too large, or that the real one lacks, and can choose the wrong order.", "r²SCAN's large moments on V made several metals' volumes over 5% too large in our tests."], "caution": "The crystal's structure or ground state is in some doubt; see the notes after the results.", "values": {"plasma_frequency_eV": 3.05, "rms_fermi_velocity_1e5_m_per_s": 3.33, "resistivity_times_mean_free_path_1e-16_ohm_m2": 19.8, "lowest_plasma_frequency_eV": 1.77, "highest_plasma_frequency_eV": 3.53, "resistivity_times_mean_free_path_along_best_axis_1e-16_ohm_m2": 15.0, "resistivity_times_mean_free_path_along_worst_axis_1e-16_ohm_m2": 55.5}, "structure": {"cell": {"a": 3.227, "c": 16.312}, "sites": [["Hf", "4e", 0, 0, 0.4012], ["V", "4e", 0, 0, 0.2058], ["Ru", "2a", 0, 0, 0]], "relaxed_in": "r²SCAN", "starting_structure": "a guess, made by putting other elements into a known structure and scaling its cell"}, "ground_state": {"method": "r²SCAN", "program": "dft", "energy_above_hull_meV_per_atom": 44, "magnetic_order": "antiferromagnetic"}, "notes_on_the_results": {"notes": ["The plasma frequency is 3.53 eV in the ab plane and 1.77 along c, with a root mean square of 3.05. On their own k-mesh, these sums have 0.55 states per eV and atom at the Fermi level.", "The resistivity times λ is 15.0 × 10⁻¹⁶ Ω m² in the ab plane and 55.5 along c, with a harmonic mean of 19.8.", "The remaining notes are on the crystal's structure and ground state.", "In its magnetic order, a distortion strains the crystal by up to 0.8%, which is averaged out in the structure that is given."]}, "run_times": {"this_property": ["r²SCAN single point with band energies, 5 runs (10 atoms, 540 k-points, spin-polarised): from 39 s (bands at 84 k-points) to 67 s (bands at 320 k-points) on 16 vCPUs (AMD EPYC), summing to 4.5 min.", "BoltzTraP2, band interpolation and Boltzmann transport, 3 runs (10 atoms, 20 bands): from 5 s (84 irreducible k-points) to 7 s (523 irreducible k-points) on 4 vCPUs (AMD EPYC), summing to 18 s.", "Together these used 73 vCPU-minutes."]}}